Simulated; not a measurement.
{"formula": "Zr(SeO3)2", "space_group": "P2_1/c", "property": "elastic stiffness", "method": {"name": "r²SCAN, from the stresses under strains of about 1% with the atoms relaxed, at 0 K", "program": "dft", "known_error": "In our tests of r²SCAN on semiconductors and insulators without moments, the bulk modulus was typically 6% from the measured one (167 crystals), and the shear modulus 4%, mostly too high (57)."}, "notes": ["The constants are the independent ones, in Voigt's notation, with x along a and y in the plane of a and b.", "The first three moduli are a polycrystal's, as Hill's means of Reuss's and Voigt's bounds, and they give the sound speeds and the Debye temperature. The hydrostatic bulk modulus is a single crystal's, in the limit of zero pressure. The minimum conductivity is Cahill's estimate of what vibrations alone would carry in the same solid fully disordered, at high temperature, and isn't the crystal's.", "An elastically stable crystal can still have unstable vibrations.", "The remaining notes are on the crystal's structure and ground state.", "The gap in r²SCAN is typically 20 to 30% too narrow, by our tests."], "caution": "Some of these results are doubtful; see the notes after them.", "structure": {"cell": {"a": 5.002, "b": 8.705, "c": 7.029, "beta": 110.5}, "sites": [["Zr", "2a", 0, 0, 0], ["Se", "4e", 0.349, 0.1318, 0.662], ["O", "4e", 0.108, 0.0411, 0.7421], ["O", "4e", 0.2375, 0.1832, 0.156], ["O", "4e", 0.3604, 0.641, 0.6215]], "relaxed_in": "r²SCAN", "starting_structure": "a guess, made by putting other elements into another crystal's structure, and relaxing or resizing it with learned potentials"}, "values": {"bulk_modulus_GPa": 39.7, "shear_modulus_GPa": 22.0, "young_modulus_GPa": 55.7, "poisson_ratio": 0.27, "elastically_stable": true, "elastic_constants_GPa": {"C11": 84.7, "C12": 41.5, "C13": 26.6, "C22": 90.3, "C23": 39.3, "C33": 48.7, "C44": 47.1, "C55": 29.1, "C66": 29.9, "C15": 25.5, "C25": 28.1, "C35": 13.2, "C46": 30.2}, "density_g_per_cm3": 4.0, "hydrostatic_bulk_modulus_GPa": 30.7, "bulk_modulus_bounds_GPa": [30.7, 48.7], "shear_modulus_bounds_GPa": [15.0, 29.0], "universal_anisotropy_index": 5.3, "bulk_over_shear_modulus": 1.81, "young_moduli_along_x_y_z_GPa": [55.8, 45.7, 30.5], "linear_compressibilities_along_x_y_z_per_TPa": [10.5, 6.41, 15.7], "longitudinal_sound_speed_km_per_s": 4.15, "transverse_sound_speed_km_per_s": 2.34, "mean_sound_speed_km_per_s": 2.61, "debye_temperature_K": 309, "minimum_lattice_thermal_conductivity_W_per_m_K": 0.78}, "measured": ["Measured on Zr(SeO3)2 (phase not stated): density 4.3 g/cm³."], "ground_state": {"method": "r²SCAN", "program": "dft", "energy_above_hull_meV_per_atom": 0, "magnetic_order": "none"}, "notes_on_the_results": {"notes": ["The crystal is so anisotropic that its polycrystal's moduli are only a rough guide."]}, "run_times": {"this_property": ["r²SCAN relaxation in a fixed cell for the elastic constants, 9 runs (18 atoms, 72 k-points): from 9 s (1 step) to 27 s (7 steps) on 16 vCPUs (AMD EPYC), summing to 3.3 min."]}}